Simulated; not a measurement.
{"property": "local vibrational modes of a defect", "host": "α-quartz SiO₂", "formula": "SiO2", "defect": "an interstitial H paired with an interstitial H", "symbol": "H_i–H_i", "charge": "0", "space_group_of_the_host": "P3_221", "series": ["Local modes of an interstitial H paired with another defect, in α-quartz SiO₂", "Local modes of H_i–H_i in α-quartz SiO₂, by charge", "Local modes of H_i–H_i(0) across hosts"], "method": "Every value is calculated by DFT, and not measured, in the plane-wave PAW program VASP 6.6.1, and is in the meta-GGA r²SCAN unless it's under another method's name. The cell has 72 sites, on the lattice of r²SCAN in our DFT code, with one mean-value k-point, a cutoff of 500 eV and the PAW files H_GW, O_GW_new and Si. Each run began with a rough one in PBEsol. The form and spin that it starts from were the lowest at this charge in HSE06, in a search of many sites, shapes and spins in our DFT code, on an earlier build, in which this charge is stable for some Fermi levels. That leaves out states whose carrier spreads into the host's bands. Such a search misses a lower form in about 4% of cases. r²SCAN relaxed that start, and moved each light atom (H#2 and H#1) by ±0.02 Å along three axes. The other force constants began as the perfect supercell's in r²SCAN, with guessed springs for new bonds. Those that a local mode needs were then calculated, by further moves along it, until at least 95% of it lay along calculated moves. That analysis is by our own code. To compare methods, the screened hybrid HSE06 and the GGAs PBEsol and RPBE were each set to relax the defect in that cell, and to move it there along the highest of those modes, up to three (only the highest of a degenerate set), allowing for a small change in their shape. All keep that one lattice. Each method's own would change its values. A stretch's anharmonic levels solve Schrödinger's equation on r²SCAN's curve along that mode alone. That leaves out its coupling to bends, rotation and the neighbours' own motion, which matters most for H between two atoms or in a strong hydrogen bond. There is no dispersion term, spin–orbit coupling, temperature or zero-point expansion of the lattice.", "lab_check": "For modes of H, r²SCAN passed a check against 43 measured lines, mostly stretches, in Si, Ge, III–V and II–VI compounds and oxides. Taking the anharmonic fundamental where one is given, it was 3.3% off on average and 12% at worst, and its changes between defects in one host were 15% off, with the right sign in all 61 that were over 3%. Ten of those stretches have only a harmonic value, which was 5% too high on average. With the same anharmonic shifts, HSE06 was about 4% off (mostly too high), PBEsol 6% (mostly too low) and RPBE 3%. Over both H and heavier atoms, 45 isotope shifts were 4.6% off. Most of the measured lines were read in abstracts, reviews and tables, and no mode in a gap of the host's bands was among them.", "known_error": "In 95 defects in oxides, nitrides and other crystals with wide gaps, a cell of about twice this size changed local modes by 0.5% on average and 2.6% at most, but for one that relaxed otherwise. A 2×2×2 k-mesh changed those of about 120 defects by 0.2% on average and 3% at most. Harder PAW files at 950 eV changed 115 defects' modes by 0.5% on average and 7% at most. Moving every atom changed three defects' by at most 0.2%. A mode near a band's edge can count as local in one cell and not in another, and one can be missed if it's weakly localised, above all in a gap, or if it lies mostly on a displaced neighbour. Under 1,000 cm⁻¹ HSE06's values, which come from its forces, are now and then rough. ", "definitions": "A local mode here lies outside the perfect crystal's phonon bands (over 1% above their top, or in a gap and 2.5% clear of them), and has at least 30% of its kinetic energy on the light atoms and their neighbours. The defect's other atoms may have modes of their own, which are given apart, and only where they were calculated and lie over 2% above the bands. The point group is that of the atoms within about 3 Å of the defect, to 0.05 Å. Modes that it makes degenerate are given as one, at their mean, since the cell's shape and its k-points can split them, and can lower the point group too. Wavenumbers are harmonic unless they're called anharmonic, and are for each element's commonest isotope. Whether a mode shows in infrared absorption or Raman scattering isn't calculated. A light atom's force constants and own wavenumbers are with every other atom held, along its three principal axes, and aren't lines of a spectrum. Its quartiles are those of the wavenumbers among which its kinetic energy along that axis is shared once all atoms move. Inside the host's bands these are rough, since they rest mostly on the perfect crystal's force constants, and are no sharp lines. A small v is a vacancy.", "structure_in_r²SCAN": {"shape": "One H lies between the sites, with 1 H at 0.73 Å, 4 O at 2.14 to 2.43 Å and 2 Si at 2.45 Å. One H lies between the sites, with 1 H at 0.73 Å, 8 O at 2.17 to 2.58 Å and 2 Si at 2.55 Å. Those two atoms are 0.73 Å apart.", "point_group": "C2", "atoms_Å": {"H#1": "0.000 0.000 0.000", "H#2": "0.732 0.005 0.010"}, "largest_force_left_eV/Å": 0.004}, "electrons_in_r²SCAN": {"net_spin_μB": 0, "least_gap_within_one_spin_at_the_k_point_eV": 7.18, "energies_of_other_net_spins_above_it_unrelaxed_eV": {"2 μB": 7.18}}, "top_of_the_host's_phonon_bands_in_r²SCAN": "1226 cm⁻¹, from the force constants of a perfect cell of 144 sites. Those lack the long-range field of the longest longitudinal optical waves, which may lie higher, or in a gap. Without that field a gap among the optical bands can also close, and a mode in it then isn't listed.", "local_modes": [{"r²SCAN_wavenumber_cm⁻¹": 4514, "degeneracy": 1, "lies": "268% above the host's phonon bands", "motion": "It mainly stretches H#1–H#2.", "shares_of_its_kinetic_energy": {"H#2": 0.5, "H#1": 0.5}, "moves_for_a_longest_of_1": {"H#1": "-1.00 -0.01 -0.01", "H#2": "1.00 0.01 0.01"}, "changes_of_bonds_with_those_moves": {"H#1–H#2": 2.0}, "direction_of_H#2's_move": "89° from the c axis", "isotopes_in_r²SCAN": [{"change": "D in place of H at H#2 and H#1", "wavenumber_cm⁻¹": 3193, "shift_cm⁻¹": -1320.8, "ratio_of_H's_to_D's": 1.414}], "anharmonic_in_r²SCAN": {"fundamental_cm⁻¹": 4304, "change_from_the_harmonic_%": -4.6, "first_overtone_cm⁻¹": 8397, "fundamental_with_D_cm⁻¹": 3089, "ratio_of_H's_to_D's": 1.394, "change_in_H#1–H#2_in_Å_and_energy_in_eV": ["-0.310 4.265", "-0.155 0.656", "0.000 0.000", "0.155 0.334", "0.310 1.025", "0.465 1.809", "0.620 2.575"]}, "by_method_cm⁻¹": {"r²SCAN": 4514, "HSE06": 4516, "PBEsol": 4252, "RPBE": 4475}, "methods'_range_as_%_of_their_mean": 5.9}], "light_atoms_in_r²SCAN": [{"atom": "H#2", "neighbours_Å": {"H#1": 0.732}, "principal_axes": [{"axis": "-1.00 -0.01 -0.01", "force_constant_eV/Å²": 38.6, "own_wavenumber_cm⁻¹": 3226}, {"axis": "0.00 -0.89 0.45", "force_constant_eV/Å²": 2.15, "own_wavenumber_cm⁻¹": 762}, {"axis": "-0.02 0.45 0.89", "force_constant_eV/Å²": 1.31, "own_wavenumber_cm⁻¹": 594}], "harmonic_zero_point_energy_saved_by_D_meV": 68}, {"atom": "H#1", "neighbours_Å": {"H#2": 0.732}, "principal_axes": [{"axis": "-1.00 -0.01 -0.01", "force_constant_eV/Å²": 38.3, "own_wavenumber_cm⁻¹": 3215}, {"axis": "0.00 -0.88 0.48", "force_constant_eV/Å²": 2.57, "own_wavenumber_cm⁻¹": 833}, {"axis": "-0.02 0.48 0.88", "force_constant_eV/Å²": 0.86, "own_wavenumber_cm⁻¹": 483}], "harmonic_zero_point_energy_saved_by_D_meV": 67}], "bonds_by_method_Å": {"H#1–H#2": {"r²SCAN": 0.732, "HSE06": 0.735, "PBEsol": 0.756, "RPBE": 0.734}}, "host_crystal": {"primitive_cell_Å": ["4.9192 0.0000 0.0000", "-2.4596 4.2602 0.0000", "0.0000 0.0000 5.4160"], "supercell_matrices": {"72 sites": [[-1, -2, -1], [1, 2, -1], [2, 0, -1]]}}, "run_times": ["r²SCAN relaxation, force constants and local modes, in VASP, in the small cell (74 atoms): 1,508 s on 16 vCPUs (Intel Xeon).", "HSE06 relaxation and displacements, in VASP, in the small cell (74 atoms): 1,303 s on 16 vCPUs (AMD EPYC).", "PBEsol relaxation and displacements, in VASP, in the small cell (74 atoms): 305 s on 16 vCPUs (Intel Xeon).", "RPBE relaxation and displacements, in VASP, in the small cell (74 atoms): 349 s on 16 vCPUs (Intel Xeon).", "r²SCAN single point at another spin, in VASP, in the small cell (74 atoms): 171 s on 16 vCPUs (AMD EPYC)."]}